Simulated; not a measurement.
{"series": "Adsorption of fluorinating gases on Si₀.₅Ge₀.₅(100)-(2×1), with one H on each dimer atom", "what_changes": "the gas", "about": "These values are gathered from the members' own records, and the series may have further members that aren't given here. A pair of members is compared in the methods that have both. The methods disagree on it if two put it in opposite orders, each by more than any stated margin, and it's otherwise too close to tell if one is within that margin. Signs are counted likewise. A percentage is null where the mean size is within the margin. Agreement between methods doesn't show that they're right.", "quantities": [{"quantity": "adsorption energy, in eV", "methods_and_checks": ["Plane-wave PAW DFT, with one adsorbate in a periodic slab's cell. A learned potential proposed the poses, r²SCAN+rVV10 relaxed the best, and the other functionals took its lowest structure, which they relaxed again on metals and left as it was elsewhere, so another form may be lower in them. Each value is for the lowest structure found in which the adsorbate stays whole, counted from the clean slab and the free adsorbate, and is negative for binding. A member that reacted in every start, or in effect in its lowest structure, is missing. Reactions weren't searched for and no barrier was calculated, so a member with no remark on a lower product may be only metastable too. Members can also differ in their cell, as each one's coverage shows, and unlike surfaces in their slab's thickness and in how fully they're ended."], "members": [{"member": "HF", "note": "0.8 per nm²; no bond to the surface; its class is unchecked against measurements", "r²SCAN+rVV10": -0.24, "rev-vdW-DF2": -0.2, "RPBE-D3": -0.16, "HSE06-D3": -0.19, "ωB97M-V": -0.21}, {"member": "NF3", "note": "0.8 per nm²; no bond to the surface; the search also met a lower product of a reaction, at -2.90 eV in r²SCAN+rVV10; its class is unchecked against measurements", "r²SCAN+rVV10": -0.18, "rev-vdW-DF2": -0.14, "RPBE-D3": -0.08, "HSE06-D3": -0.12, "ωB97M-V": -0.19}, {"member": "SF4", "note": "0.8 per nm²; no bond to the surface; the search also met a lower product of a reaction, at -1.84 eV in r²SCAN+rVV10; its class is unchecked against measurements", "r²SCAN+rVV10": -0.31, "rev-vdW-DF2": -0.26, "RPBE-D3": -0.23, "HSE06-D3": -0.3, "ωB97M-V": -0.31}, {"member": "SF6", "note": "0.8 per nm²; no bond to the surface; the search also met a lower product of a reaction, at -3.61 eV in r²SCAN+rVV10; its class is unchecked against measurements", "r²SCAN+rVV10": -0.25, "rev-vdW-DF2": -0.2, "RPBE-D3": -0.19, "HSE06-D3": -0.25, "ωB97M-V": -0.27}, {"member": "ClF3", "note": "0.8 per nm²; Cl partly bonded to the surface's H at 1.71 Å; the search also met a lower product of a reaction, at -10.01 eV in r²SCAN+rVV10; its class is unchecked against measurements", "r²SCAN+rVV10": -0.55, "rev-vdW-DF2": -0.66, "RPBE-D3": -0.54, "HSE06-D3": -0.25, "ωB97M-V": 0.09}, {"member": "XeF2", "note": "0.8 per nm²; no bond to the surface; the search also met a lower product of a reaction, at -5.90 eV in r²SCAN+rVV10; its class is unchecked against measurements", "r²SCAN+rVV10": -0.33, "rev-vdW-DF2": -0.29, "RPBE-D3": -0.25, "HSE06-D3": -0.34, "ωB97M-V": -0.36}], "agreement": {"margin": 0.05, "all methods": {"on_each_member's_sign": {"agree": 5, "disagree": 1}, "on_each_pair's_order": {"agree": 6, "disagree": 5, "too_close_to_tell": 4}}, "rev-vdW-DF2 against r²SCAN+rVV10": {"on_each_member's_sign": {"agree": 6, "disagree": 0}, "on_each_pair's_order": {"agree": 13, "disagree": 0, "too_close_to_tell": 2}, "mean_difference": 0.0183, "mean_absolute_difference_as_percent_of_the_mean_size": 17.7, "mean_absolute_difference_in_changes_between_members_as_percent_of_their_mean_size": 38.1}, "RPBE-D3 against r²SCAN+rVV10": {"on_each_member's_sign": {"agree": 6, "disagree": 0}, "on_each_pair's_order": {"agree": 12, "disagree": 0, "too_close_to_tell": 3}, "mean_difference": 0.0683, "mean_absolute_difference_as_percent_of_the_mean_size": 22.0, "mean_absolute_difference_in_changes_between_members_as_percent_of_their_mean_size": 23.4}, "HSE06-D3 against r²SCAN+rVV10": {"on_each_member's_sign": {"agree": 6, "disagree": 0}, "on_each_pair's_order": {"agree": 9, "disagree": 1, "too_close_to_tell": 5}, "mean_difference": 0.0683, "mean_absolute_difference_as_percent_of_the_mean_size": 23.1, "mean_absolute_difference_in_changes_between_members_as_percent_of_their_mean_size": 81.2}, "ωB97M-V against r²SCAN+rVV10": {"on_each_member's_sign": {"agree": 5, "disagree": 1}, "on_each_pair's_order": {"agree": 6, "disagree": 5, "too_close_to_tell": 4}, "mean_difference": 0.102, "mean_absolute_difference_as_percent_of_the_mean_size": 39.2, "mean_absolute_difference_in_changes_between_members_as_percent_of_their_mean_size": 161.0}}}]}